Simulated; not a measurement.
{"property": "nucleation of a metal on a surface: a small cluster, flat against heaped", "metal": "Au", "atoms": 3, "substrate": "W(110), with half a layer of O in threefold hollows (2×1)", "series": ["Au clusters on W(110), with half a layer of O in threefold hollows (2×1), by the number of atoms", "Clusters of 3 atoms on W(110), with half a layer of O in threefold hollows (2×1), by the metal", "Clusters of 3 Au atoms, by the substrate"], "slab": "The slab was cut from the bulk crystal, with 4 atomic layers. The lowest 2 are held at the bulk's places. Its cell has 72 atoms.", "method": "Plane-wave PAW DFT, with a dipole correction, a 3×3 k-mesh and 0.15 eV of Gaussian smearing, from which the energies are extrapolated to none. r²SCAN+rVV10 (cutoff 570 eV) chose the structures. RPBE (510 eV) and PBEsol (510 eV) relaxed those again wherever they give a value, with no wider search. All are on r²SCAN+rVV10's lattice. In the DFT code each final energy had a search for lower electronic states with collinear spins, which doesn't try every magnetic order. There is no spin–orbit, zero-point or thermal term, and no vibrations were calculated. The free atom is in each method's lowest state, which needn't be the real atom's.", "search": "The learned potentials PET-MAD-S v1.6.0 and PET-OMat-S v1.0.0 (with D3) and a third one relaxed 370 random, grown and altered starts, and any that split or came within 4.3 Å of its periodic image was dropped. r²SCAN+rVV10 at 450 eV on a 2×2 k-mesh shifted off Γ began to relax 7 of their low structures, and went on with 4, of which 2 had the full settings. A potential also chose some of the relaxations' steps, but every structure here ends on DFT's own forces (at most 0.06 eV/Å, or 0.08 in the other relaxed methods).", "definitions": "A cluster is heaped if an atom sits on top of others, or stands over 1.2 Å above one and clearly further from the slab, so an upright one counts. Any other is called flat, and can be tilted, puckered or even three-dimensional. Either may be a saddle. One under which a bond of the slab has parted counts apart, as reacted. Reactions, alloying and defects weren't searched for. But for their difference, the energies are of the lower of flat and heaped, and a positive binding is a gain.", "known_errors": "This method missed our own marks against measurements. In r²SCAN+rVV10, dimers' binding on metals had a median error of 47% (0.09 eV; always guessing the measured median gives 34%), too strong in 6 of 14, with the right sign in 10 of 11 changes over 0.1 eV. Lone atoms' binding, nearly all on metals, had a median error of 26% (0.53 eV; always guessing the measured median gives 15%), too strong in 21 of 26, with the right sign in 48 of 62 changes over 0.1 eV. Whether the flat cluster of six is the lower gave the observed wetting in 50 of 59 pairs, and wrongly said 'wets' in 9 and 'does not wet' in 0, while guessing that metals alone are wetted gets 50. No nitride, silica or passivated face was among these. A search of twice the effort from another seed, on 25 random pairs of this sort, ended over 0.1 eV lower for 8 of 129 structures and as much higher for 1 (by at most 1.2 eV, or 11% of that one's binding against free atoms). It found 6 forms that the first hadn't, and missed 3. With a denser mesh (and a metal one layer thicker) or a wider sheet, the binding per atom of 12 clusters of four against free atoms moved by at most 0.09 eV (2%). Heaped less flat moved by at most 0.11 eV (10% of its mean size), but for one case whose new search missed the lowest heap, by 2.0 eV.", "energies_eV": {"heaped less flat, for the whole cluster (positive if flat is lower)": {"r²SCAN+rVV10": 0.79, "RPBE": 0.31, "PBEsol": 0.74}, "binding per atom, against lone adatoms": {"r²SCAN+rVV10": 0.15, "RPBE": 0.07, "PBEsol": 0.17}, "binding of the last atom, against a lone adatom": {"r²SCAN+rVV10": 0.29, "RPBE": 0.15, "PBEsol": 0.31}, "energy per atom over the bulk metal": {"r²SCAN+rVV10": 0.18, "RPBE": 0.02, "PBEsol": 0.17}, "binding per atom, against free atoms": {"r²SCAN+rVV10": 3.64, "RPBE": 2.44, "PBEsol": 3.56}}, "agreement_on_the_sign": {"heaped less flat, for the whole cluster (positive if flat is lower)": "all 3 methods agree", "binding per atom, against lone adatoms": "all 3 methods agree"}, "structures_in_r²SCAN+rVV10": {"surface_cell_ang": [[10.95, 0.0], [-3.65, 10.32]], "flat": {"shape": "a line", "raised_atoms": 0, "distances_between_neighbours_ang": [2.77, 2.77], "each_atom's_nearest_in_the_slab_ang": ["W 2.73, W 2.76, W 2.77, O 2.98, O 3.05", "W 2.78, W 2.81, W 2.86, O 3.05, O 3.07", "W 2.72, W 2.74, W 2.77, O 2.97, O 3.02"], "heights_over_the_clean_slab's_highest_atom_but_H_ang": [1.03, 1.16, 1.05], "largest_move_of_a_slab_atom_but_H_ang": 0.13, "bader_charge_e": -0.96, "atoms'_Hirshfeld_moments_muB": [0.0, 0.0, 0.0], "moment_of_the_cell_muB": 0.0, "work_function_eV": 4.67, "binding_within_the_cluster_lifted_off_and_frozen_eV": 3.45, "binding_of_that_frozen_cluster_to_the_slab_eV": 7.46, "distance_to_its_periodic_image_ang": 5.4, "atoms_from_its_middle_ang": ["Au -0.94 2.60 -0.05", "Au 0.01 0.00 0.08", "Au 0.94 -2.60 -0.03"], "nearest_slab_atoms_ang": ["W 2.23 -3.59 -2.20", "W 0.40 1.60 -2.20", "W 1.30 -0.95 -2.19", "W -0.53 4.23 -2.24", "W -2.28 1.50 -2.21", "W -0.44 -3.67 -2.19", "W -1.37 -1.07 -2.19", "O 3.72 -2.72 -1.07", "O -3.74 2.42 -1.08", "O -1.89 -2.76 -1.07", "O 1.93 2.47 -1.06", "O -2.81 -0.18 -1.07", "O 2.85 -0.11 -1.05", "O 0.98 5.05 -1.07"]}, "heaped": {"shape": "planar", "raised_atoms": 1, "distances_between_neighbours_ang": [2.63, 2.63, 2.91], "each_atom's_nearest_in_the_slab_ang": ["W 2.71, W 2.77, W 2.78, O 2.96, O 3.08", "W 2.71, W 2.76, W 2.77, O 2.98, O 3.01", "O 4.20"], "heights_over_the_clean_slab's_highest_atom_but_H_ang": [1.02, 1.05, 3.23], "largest_move_of_a_slab_atom_but_H_ang": 0.11, "bader_charge_e": -0.75, "atoms'_Hirshfeld_moments_muB": [0.0, 0.0, 0.0], "moment_of_the_cell_muB": 0.0, "work_function_eV": 4.96, "binding_within_the_cluster_lifted_off_and_frozen_eV": 3.93, "binding_of_that_frozen_cluster_to_the_slab_eV": 6.21, "distance_to_its_periodic_image_ang": 8.0, "atoms_from_its_middle_ang": ["Au -0.48 1.36 -0.75", "Au 0.52 -1.37 -0.71", "Au -0.04 0.01 1.46"], "nearest_slab_atoms_ang": ["W 1.82 -2.32 -2.89", "W 0.00 2.88 -2.94", "W -0.84 -2.41 -2.87", "W 0.91 0.29 -2.90", "W -1.78 0.17 -2.90", "O -3.24 1.10 -1.77", "O 3.32 -1.46 -1.75", "O -2.29 -1.49 -1.76", "O 2.43 1.14 -1.74", "O 1.48 3.72 -1.75", "W -2.63 2.76 -2.88"]}}, "lone_adatom": {"binding_against_the_free_atom_eV": {"r²SCAN+rVV10": 3.49, "RPBE": 2.38, "PBEsol": 3.39}, "in_r²SCAN+rVV10": {"each_atom's_nearest_in_the_slab_ang": ["W 2.70, W 2.75, W 2.76, O 2.98, O 3.00"], "heights_over_the_clean_slab's_highest_atom_but_H_ang": [1.01], "largest_move_of_a_slab_atom_but_H_ang": 0.09, "bader_charge_e": -0.34, "atoms'_Hirshfeld_moments_muB": [0.0], "moment_of_the_cell_muB": 0.0, "work_function_eV": 4.85}}, "free_atom's_unpaired_electrons": {"r²SCAN+rVV10": 1.0, "RPBE": 1.0, "PBEsol": 1.0}, "bulk_metal_cohesive_energy_eV": {"r²SCAN+rVV10": 3.82, "RPBE": 2.46, "PBEsol": 3.73}, "clean_slab_in_r²SCAN+rVV10": {"work_function_eV": 5.13}, "other_runs": "Those of the lone adatom, the clean slab and the other references are in this pair's record of two atoms, and each smaller cluster's in its own.", "run_times": ["relaxations with a learned potential, and not DFT, 3 runs (75 atoms): 1 to 19 s each on one shared H100.", "search for a cluster's structures on the learned potential PET-MAD-S v1.6.0 (75 atoms): 240 s on 8 vCPUs (Intel Xeon).", "search for a cluster's structures on the learned potential PET-OMat-S v1.0.0 (75 atoms): 178 s on 8 vCPUs (Intel Xeon).", "r²SCAN+rVV10 points of a first look at a cluster, in the DFT code, 3 runs (75 atoms): 10 to 14 s each on one H100.", "r²SCAN+rVV10 points of a first look at a cluster (first steps chosen on PET-MAD-S v1.6.0, corrected to them), in the DFT code, 2 runs (75 atoms): 18 s each on one H100.", "r²SCAN+rVV10 points of a first look at a cluster (first steps chosen on PET-OMat-S v1.0.0, corrected to them), in the DFT code, 2 runs (75 atoms): 16 to 17 s each on one H100.", "r²SCAN+rVV10 points that relax a cluster (first steps chosen on PET-OMat-S v1.0.0, corrected to them), in the DFT code, 2 runs (75 atoms): 26 to 27 s each on one H100.", "r²SCAN+rVV10 points that relax a cluster, with the search for lower states (first steps chosen on PET-MAD-S v1.6.0, corrected to them), in the DFT code, 2 runs (75 atoms): 52 to 54 s each on one H100.", "RPBE points that relax a cluster, with the search for lower states (first steps chosen on PET-MAD-S v1.6.0, corrected to them), in the DFT code, 2 runs (75 atoms): 35 to 39 s each on one H100.", "PBEsol points that relax a cluster, with the search for lower states (first steps chosen on PET-MAD-S v1.6.0, corrected to them), in the DFT code, 2 runs (75 atoms): 32 s each on one H100.", "r²SCAN+rVV10 single points of a cluster lifted off its slab, with the search for lower states, in the DFT code, 2 runs (3 atoms): 10 to 15 s each on one H100."]}